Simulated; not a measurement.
{"series": "Adsorption of the dimethylaminosilanes on hydroxylated monoclinic HfO₂(-111), with 2.3 terminal OH, 2.3 bridging OH and 2.3 H₂O per nm²", "what_changes": "the number of amino groups", "about": "These values are gathered from the members' own records, and the series may have further members that aren't given here. A pair of members is compared in the methods that have both. The methods disagree on it if two put it in opposite orders, each by more than any stated margin, and it's otherwise too close to tell if one is within that margin. Signs are counted likewise. A percentage is null where the mean size is within the margin. Agreement between methods doesn't show that they're right.", "quantities": [{"quantity": "adsorption energy, in eV", "methods_and_checks": ["Plane-wave PAW DFT, with one adsorbate in a periodic slab's cell. A learned potential proposed the poses, r²SCAN+rVV10 relaxed the best, and the other functionals took its lowest structure, which they relaxed again on metals and left as it was elsewhere, so another form may be lower in them. Each value is for the lowest structure found in which the adsorbate stays whole, counted from the clean slab and the free adsorbate, and is negative for binding. A member that reacted in every start, or in effect in its lowest structure, is missing. Reactions weren't searched for and no barrier was calculated, so a member with no remark on a lower product may be only metastable too. Members can also differ in their cell, as each one's coverage shows, and unlike surfaces in their slab's thickness and in how fully they're ended."], "members": [{"member": "SiH4", "note": "0.8 per nm²; H partly bonded to the surface's Hf at 2.42 Å; its class is unchecked against measurements", "r²SCAN+rVV10": -0.38, "rev-vdW-DF2": -0.29, "RPBE-D3": -0.31, "HSE06-D3": -0.45, "ωB97M-V": -0.41}, {"member": "SiH3(NMe2)", "note": "0.8 per nm²; N bonded to the surface's Hf at 2.37 Å; its class is unchecked against measurements", "r²SCAN+rVV10": -1.01, "rev-vdW-DF2": -0.61, "RPBE-D3": -0.55, "HSE06-D3": -1.15, "ωB97M-V": -1.01}, {"member": "SiH(NMe2)3", "note": "0.8 per nm²; H partly bonded to the surface's Hf at 2.59 Å, hydrogen-bonded; its class is unchecked against measurements", "r²SCAN+rVV10": -0.99, "rev-vdW-DF2": -0.79, "RPBE-D3": -0.87, "HSE06-D3": -1.04, "ωB97M-V": -0.99}], "agreement": {"margin": 0.05, "all methods": {"on_each_member's_sign": {"agree": 3, "disagree": 0}, "on_each_pair's_order": {"agree": 2, "disagree": 1}}, "rev-vdW-DF2 against r²SCAN+rVV10": {"on_each_member's_sign": {"agree": 3, "disagree": 0}, "on_each_pair's_order": {"agree": 2, "disagree": 0, "too_close_to_tell": 1}, "mean_difference": 0.23, "mean_absolute_difference_as_percent_of_the_mean_size": 29.0, "mean_absolute_difference_in_changes_between_members_as_percent_of_their_mean_size": 49.2}, "RPBE-D3 against r²SCAN+rVV10": {"on_each_member's_sign": {"agree": 3, "disagree": 0}, "on_each_pair's_order": {"agree": 2, "disagree": 0, "too_close_to_tell": 1}, "mean_difference": 0.217, "mean_absolute_difference_as_percent_of_the_mean_size": 27.3, "mean_absolute_difference_in_changes_between_members_as_percent_of_their_mean_size": 61.9}, "HSE06-D3 against r²SCAN+rVV10": {"on_each_member's_sign": {"agree": 3, "disagree": 0}, "on_each_pair's_order": {"agree": 2, "disagree": 0, "too_close_to_tell": 1}, "mean_difference": -0.0867, "mean_absolute_difference_as_percent_of_the_mean_size": 10.9, "mean_absolute_difference_in_changes_between_members_as_percent_of_their_mean_size": 14.3}, "ωB97M-V against r²SCAN+rVV10": {"on_each_member's_sign": {"agree": 3, "disagree": 0}, "on_each_pair's_order": {"agree": 2, "disagree": 0, "too_close_to_tell": 1}, "mean_difference": -0.01, "mean_absolute_difference_as_percent_of_the_mean_size": 1.3, "mean_absolute_difference_in_changes_between_members_as_percent_of_their_mean_size": 4.8}}}]}